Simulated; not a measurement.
{"formula": "Y10Al3Sb3", "space_group": "P-62m", "property": "magnetic ground state among collinear orders", "method": {"name": "r²SCAN", "program": "dft", "known_error": "On metals with no moment on V to Ni or in an f shell in our tests, it told rightly whether a magnet has a net moment or is an antiferromagnet in 4 of 7, gave moments to 7 of 18 that have no magnetic order, and made weak magnets' moments several times too large. Its competing phases and elements may have used any of our builds. Put on one zero, their energies agreed within 0.13 meV per atom in nine of ten, but about one magnetic run in fifty ended in another state."}, "notes": ["The moments are spins alone, and a site's is that within a sphere whose radius is about 0.4 of its atom's shortest bond.", "A label such as Y2 counts that element's sites, in the structure's order.", "The values with spin–orbit coupling rest on a further run, with no atom moved and the spins started along c. All the others leave it out."], "caution": "Some of these results are doubtful; see the notes after them.", "structure": {"cell": {"a": 8.852, "c": 6.527}, "sites": [["Y", "3f", 0.2394, 0, 0], ["Y", "3g", 0.7601, 0, 0.5], ["Y", "4h", "1/3", "2/3", 0.2422], ["Al", "3f", 0.6048, 0, 0], ["Sb", "3g", 0.3961, 0, 0.5]], "relaxed_in": "r²SCAN", "starting_structure": "a guess, made by putting other elements into another crystal's structure, and relaxing or resizing it with learned potentials"}, "values": {"magnetic_order": "ferromagnetic", "kind_of_order_is_decided_in_this_method": false, "net_moment_μB_per_formula_unit": 0.89, "magnetisation_T": 0.023, "site_moments_μB": {"Y2": 0.09, "Y3": 0.04}, "spin_polarisation_at_fermi_level_percent": -17, "with_spin_orbit": {"net_spin_moment_μB_per_formula_unit": 1.14}, "without_it_on_the_same_k_points": {"net_spin_moment_μB_per_formula_unit": 1.15}, "list_of_orders": [{"order": "parallel spins", "energy_meV_per_magnetic_atom": -3.6}, {"order": "no moments", "energy_meV_per_magnetic_atom": 0}]}, "ground_state": {"method": "r²SCAN", "program": "dft", "energy_above_hull_meV_per_atom": 0}, "notes_on_the_results": {"notes": ["By their coarse meshes of k-points, the list's energies can be several meV off.", "The polarisation is averaged over about 0.1 eV, and is negative since it favours the minority spin.", "The magnetic order is undecided, since the lowest states are too close to rank with confidence. One of them has no moments, and the values are for another. DFT often gives a metal weak moments that the real one lacks, so this one's may not be real.", "No state is clearly lower than this one, of those found from eight collinear starts. The list's distances and energies, per magnetic atom, are from rougher runs with fewer k-points, on the structure relaxed from parallel spins. With the full k-points, and relaxed only where that promised a gain, the best other state lies 2.0 meV per magnetic atom higher. Most of the moment lies outside the spheres of the atoms that count as magnetic, so these energies aren't couplings between those atoms' spins. One rougher run, whose opposed spins are slight within the atomic spheres, ended 1.7 meV per magnetic atom above parallel spins, and isn't counted among the other states. The atoms that count as magnetic here are 3/10 of the Y."]}}